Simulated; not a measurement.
{"material": "C2/c Cs₂PaF₇(001) on Fd-3m C(100)", "family": "junctions of semiconductors and insulators", "design": {"substrate": "C", "film": "Cs2PaF7", "fit": 1}, "method": "One abrupt interface between two stoichiometric slabs in vacuum, at 0 K, with the film strained to the substrate. Indices are on the axes of each space group's standard setting. Each crystal was relaxed beforehand in r²SCAN+rVV10 in VASP. The learned potential PET-MAD ranked its faces and endings, and with D3 chose the arrangement, and but for magnetic metals and some other magnets set the film's thinning and inner displacements and each slab's far face, which DFT holds as they are. r²SCAN+rVV10 in our DFT code (PAW, 480 eV, dipole correction) relaxed up to 6 Å on each side of the interface, and the same atoms of each slab alone, for up to three pairs of endings. The values are those of the pair with the highest work of separation less the cost of its two cuts, which is the potential's less what the bare slabs gain in DFT. Band edges are those of the unstrained bulk crystals in HSE06, plus any spin–orbit shift from r²SCAN in VASP, lined up by the atoms' potentials in each slab's middle, and followed to the interface along any field there.", "check_against_measurements": {"summary": "The valence offsets were compared with published measurements on 103 pairs, whatever face was measured, and the conduction offsets on 40, many of them derived from measured gaps. They were 0.91 and 0.93 eV off (root mean square). Half of the valence offsets were within 0.38 eV, but 19 missed by over 1 eV, and the worst by 3.9 eV. Sorted afterwards, those with a face that is said to be made neutral by a partly filled plane, or with a warning of a field, did no better than predicting no change, and those with a gap of over 6 eV were about 1.2 eV off. The work and the dipole are unchecked. About a fifth of the library was added after this comparison: most of its magnets, ordered alloys and semimetals, every crystal of over 24 atoms, and those with Pr, Nd or a noble gas.", "properties": {"valence offset": {"bar": "missed, with a mean error in a change of 0.92 eV, against a bar of 0.35 and 1.76 for predicting no change", "least_change_taken_as_resolved": "0.95 eV"}, "conduction offset": {"bar": "missed, with a mean error in a change of 0.70 eV, against a bar of 0.35 and 1.42 for predicting no change", "least_change_taken_as_resolved": "0.95 eV"}}}, "known_limit": "Our DFT code often warns that a k-mesh, which is shifted off Γ, lacks the crystal's symmetry. For 107 bulk crystals with that warning, the HSE06 gaps were within 0.1 eV of VASP's. Its effect on the slabs is untested.", "warnings": ["Nothing tests how far the two crystals would react in time, or whether this interface could be grown. Other faces, endings or oxygen contents can give very different values."], "caution": "Some of these results are doubtful; see the notes after them.", "substrate": {"formula": "C", "space_group": "Fd-3m", "lattice_lengths_A": [3.559, 3.559, 3.559], "face": "(100)", "cells_in_the_ending": 1, "outer_planes_before_relaxing": "C, C at 0.9 Å, C at 1.8 Å, C at 2.7 Å", "hse06_gap_eV": 5.3, "r2scan_rvv10_gap_without_spin_orbit_coupling_eV": 4.34, "spin_orbit_coupling_included": false, "bare_ionisation_energy_eV": 6.32, "bare_electron_affinity_eV": 1.02}, "film": {"formula": "Cs2PaF7", "space_group": "C2/c", "lattice_lengths_A": [14.346, 7.225, 8.201], "face": "(001)", "cells_in_the_ending": 1, "outer_planes_before_relaxing": "F, F at 0.3 Å, Cs at 0.6 Å, PaF₂ at 1.4 Å", "on_the_relaxed_bare_face": "each element's outermost atom lies at a depth of 0.0 Å for F, 0.7 Å for Cs and 1.7 Å for Pa", "note": "The lattice lengths are the unstrained crystal's, and the bare levels the strained film's.", "hse06_gap_eV": 5.85, "r2scan_rvv10_gap_without_spin_orbit_coupling_eV": 4.55, "spin_orbit_coupling_included": true, "bare_ionisation_energy_eV": 9.14, "bare_electron_affinity_eV": 3.29}, "fit": "1 cell of Cs₂PaF₇(001) on 8 of C(100), with [010] along [010], in 50.7 Å² and 204 atoms; the film is strained by −0.8% and −1.5% in the plane and +1.6% along its normal", "values": {"valence_offset_eV": -3.34, "conduction_offset_eV": -2.8, "work_of_separation_J_per_m2": 0.31, "shortest_distance_across_A": 2.63, "interface_dipole_eV": -0.52, "alignment": "staggered (type II), with the lower conduction edge in Cs₂PaF₇ and the higher valence edge in C"}, "standard_errors": {}, "definitions": {"valence_offset_eV": "The film's valence edge less the substrate's.", "conduction_offset_eV": "The film's conduction edge less the substrate's.", "work_of_separation_J_per_m2": "The energy to part the interface into two relaxed slabs, with the film still strained.", "shortest_distance_across_A": "The shortest distance between an atom of the substrate and one of the film.", "interface_dipole_eV": "How far joining raises the film's levels against the substrate's, from where a common vacuum level puts them."}, "search": ["the learned potential PET-MAD, with D3's dispersion, relaxed 32 placings, and has a work of separation of 0.36 J/m² for this one", "C ends, before relaxing and in one cell of its face, in C, C at 0.9 Å, C at 1.8 Å, C at 2.7 Å", "Cs₂PaF₇ ends, before relaxing and in one cell of its face, in F, F at 0.3 Å, Cs at 0.6 Å, PaF₂ at 1.4 Å", "the far face of C, away from the interface, is capped with hydrogen, which the count of atoms includes"], "other_endings": [], "bonding": "shortest distance across 2.63 Å (F–C, the film's atom first); contacts within 1.17 times their covalent radii and 0.7 Å of both atoms' shortest: Cs–C 7.9 per nm² at 3.38–3.59 Å", "structure": {"cell_A": [[-5.033, 5.033, 0.0], [-2.516, -7.549, 0.0], [0.0, 0.0, 50.4]], "symbols": "C C C C C C C C C C C C C C C C H H C C C C C C C C C C C C C C C C H H C C C C C C C C C C C C C C C C H H C C C C C C C C C C C C C C C C H H C C C C C C C C C C C C C C C C H H C C C C C C C C C C C C C C C C H H C C C C C C C C C C C C C C C C H H C C C C C C C C C C C C C C C C H H F F Cs F Pa F F Cs F F F F Cs F Pa F F Cs F F F F Cs F Pa F F Cs F F F F Cs F Pa F F Cs F F F F Cs F Pa F F Cs F F F F Cs F Pa F F Cs F F", "substrate_atoms": 144, "positions_from_the_learned_potential_A": [[-4.88, -1.26, 7.72], [-5.04, -2.52, 8.55], [-3.78, -2.52, 9.45], [-3.77, -1.26, 10.33], [-5.03, -1.26, 11.22], [-5.03, -2.52, 12.11], [-3.77, -2.52, 13.0], [-3.77, -1.26, 13.89], [-5.03, -1.26, 14.78], [-5.03, -2.52, 15.67], [-3.77, -2.52, 16.55], [-3.79, -1.26, 17.45], [-5.03, -1.26, 18.36], [-5.04, -2.61, 19.22], [-3.78, -2.51, 20.16], [-4.35, -1.26, 20.83], [-5.28, -1.26, 6.7], [-3.88, -1.26, 7.46], [-4.88, 1.26, 7.72], [-5.04, 0.0, 8.55], [-3.78, 0.0, 9.45], [-3.77, 1.26, 10.33], [-5.03, 1.26, 11.22], [-5.03, -0.0, 12.11], [-3.77, -0.0, 13.0], [-3.77, 1.26, 13.89], [-5.03, 1.26, 14.78], [-5.03, -0.0, 15.67], [-3.77, -0.0, 16.55], [-3.77, 1.26, 17.44], [-5.03, 1.26, 18.3], [-5.04, 0.1, 19.22], [-3.77, 0.01, 20.16], [-3.21, 1.26, 20.84], [-5.28, 1.26, 6.7], [-3.88, 1.26, 7.46], [-4.88, 3.78, 7.72], [-5.04, 2.52, 8.55], [-3.78, 2.52, 9.45], [-6.29, -3.77, 10.33], [-5.03, 3.77, 11.22], [-5.03, 2.52, 12.11], [-3.77, 2.52, 13.0], [-3.77, 3.77, 13.89], [-5.03, 3.77, 14.78], [-5.03, 2.52, 15.67], [-3.77, 2.52, 16.55], [-3.79, 3.77, 17.44], [-5.04, 3.77, 18.35], [-5.03, 2.41, 19.22], [-3.78, 2.51, 20.16], [-4.35, 3.78, 20.83], [-5.28, 3.78, 6.7], [-3.88, 3.77, 7.46], [-2.37, -3.77, 7.72], [-2.52, -5.03, 8.55], [-6.29, 0.0, 9.45], [-6.29, 1.26, 10.33], [-2.52, -3.78, 11.22], [-2.52, -5.03, 12.11], [-6.29, -0.0, 13.0], [-6.29, 1.26, 13.89], [-2.52, -3.77, 14.78], [-2.52, -5.03, 15.67], [-6.29, -0.0, 16.55], [-1.27, -3.77, 17.44], [-2.52, -3.77, 18.35], [-2.52, -5.13, 19.22], [-6.3, 0.0, 20.16], [-1.82, -3.77, 20.83], [-2.76, -3.77, 6.7], [-1.36, -3.78, 7.46], [-2.37, -1.26, 7.72], [-2.52, -2.52, 8.55], [-1.26, -2.52, 9.45], [-1.26, -1.26, 10.33], [-2.52, -1.26, 11.22], [-2.52, -2.52, 12.11], [-1.26, -2.52, 13.0], [-1.26, -1.26, 13.89], [-2.52, -1.26, 14.78], [-2.52, -2.52, 15.67], [-1.26, -2.52, 16.55], [-1.25, -1.25, 17.45], [-2.52, -1.26, 18.31], [-2.52, -2.42, 19.22], [-1.26, -2.52, 20.15], [-0.7, -1.27, 20.82], [-2.76, -1.26, 6.7], [-1.36, -1.26, 7.46], [-2.37, 1.26, 7.72], [-2.52, 0.0, 8.55], [-1.26, 0.0, 9.45], [-3.77, -6.29, 10.33], [-2.52, 1.26, 11.22], [-2.52, -0.0, 12.11], [-1.26, -0.0, 13.0], [-1.26, 1.26, 13.89], [-2.52, 1.26, 14.78], [-2.52, -0.0, 15.67], [-1.26, -0.0, 16.55], [-1.27, 1.25, 17.44], [-2.52, 1.26, 18.35], [-2.51, -0.1, 19.23], [-1.27, 0.0, 20.16], [-1.83, 1.26, 20.85], [-2.76, 1.26, 6.7], [-1.36, 1.26, 7.46], [-4.88, -3.77, 7.72], [-2.52, 2.52, 8.55], [-3.78, -5.03, 9.45], [-3.77, -3.77, 10.33], [-5.03, -3.78, 11.22], [-2.52, 2.52, 12.11], [-3.77, -5.03, 13.0], [-3.77, -3.77, 13.89], [-5.03, -3.77, 14.78], [-2.52, 2.52, 15.67], [-3.77, -5.03, 16.55], [-3.77, -3.77, 17.44], [-5.04, -3.77, 18.3], [-5.04, -4.94, 19.22], [-3.78, -5.03, 20.16], [-3.21, -3.77, 20.82], [-5.28, -3.77, 6.7], [-3.88, -3.78, 7.46], [-2.37, -6.29, 7.72], [-0.01, 0.0, 8.55], [-6.29, -2.52, 9.45], [-6.29, -1.26, 10.33], [-2.52, -6.29, 11.22], [0.0, 0.0, 12.11], [-6.29, -2.52, 13.0], [-6.29, -1.26, 13.89], [-2.52, -6.29, 14.78], [0.0, 0.0, 15.67], [-6.29, -2.52, 16.55], [-6.28, -1.25, 17.45], [-2.52, -6.29, 18.3], [-2.52, -7.45, 19.23], [-6.29, -2.52, 20.16], [-5.73, -1.25, 20.84], [-2.76, -6.29, 6.7], [-6.39, -1.26, 7.46], [-3.06, 1.5, 43.7], [-3.53, -3.97, 43.32], [-5.71, -0.02, 42.94], [-4.61, 2.94, 42.24], [-4.98, -4.89, 42.0], [-3.41, -6.41, 42.04], [-5.32, -2.7, 41.81], [-2.27, -1.72, 41.22], [-3.3, 0.89, 40.86], [-3.58, -4.33, 40.43], [-5.83, 0.87, 40.14], [-3.59, 3.08, 39.66], [-7.13, -1.79, 39.37], [-4.24, -0.8, 38.84], [-4.47, 1.35, 38.52], [-1.0, -2.11, 38.55], [-2.32, 1.04, 38.22], [-3.81, -3.57, 37.59], [-6.15, 0.59, 37.23], [-3.96, 2.76, 36.94], [-6.14, -2.06, 36.52], [-3.98, 0.1, 36.22], [-1.28, -0.77, 35.86], [-2.77, -5.38, 35.27], [-5.66, -0.64, 34.96], [-4.1, -2.23, 34.95], [-5.92, 1.55, 34.72], [-3.0, 2.54, 34.08], [-6.4, -2.36, 33.7], [-4.27, -0.12, 33.41], [-1.42, 0.22, 33.04], [-1.81, -5.1, 32.75], [-2.69, -2.44, 32.35], [-4.81, 3.58, 31.73], [-2.54, -6.82, 31.47], [-4.1, -5.23, 31.49], [-5.44, -2.1, 31.19], [-4.41, 0.86, 30.58], [-1.72, -0.01, 30.23], [-2.05, -5.39, 29.93], [-1.71, -2.66, 29.51], [-4.58, 4.53, 29.22], [-4.39, -3.88, 28.86], [-3.38, -0.95, 28.23], [-1.23, -1.24, 27.95], [-4.72, 2.2, 27.88], [-1.46, 0.9, 27.59], [-6.1, -0.58, 27.09], [-2.09, -2.93, 26.72], [-4.84, 4.27, 26.37], [-4.63, -3.05, 25.96], [-2.34, -0.73, 25.54], [-3.41, 1.88, 25.13], [-2.86, -4.65, 24.65], [-3.21, -2.48, 24.43], [-4.76, -0.94, 24.4], [-1.07, -2.75, 24.09], [-7.46, -2.29, 23.73], [-4.67, -3.42, 23.11], [-2.68, -1.3, 22.68]], "relaxed_positions_A": [[-4.88, -1.26, 7.72], [-5.04, -2.52, 8.55], [-3.78, -2.52, 9.45], [-3.77, -1.26, 10.33], [-5.03, -1.26, 11.22], [-5.03, -2.52, 12.11], [-3.77, -2.52, 13.0], [-3.77, -1.26, 13.89], [-5.03, -1.26, 14.78], [-5.03, -2.52, 15.67], [-3.77, -2.52, 16.55], [-3.78, -1.26, 17.45], [-5.03, -1.26, 18.36], [-5.04, -2.6, 19.23], [-3.78, -2.51, 20.18], [-4.35, -1.25, 20.83], [-5.28, -1.26, 6.7], [-3.88, -1.26, 7.46], [-4.88, 1.26, 7.72], [-5.04, 0.0, 8.55], [-3.78, 0.0, 9.45], [-3.77, 1.26, 10.33], [-5.03, 1.26, 11.22], [-5.03, 0.0, 12.11], [-3.77, 0.0, 13.0], [-3.77, 1.26, 13.89], [-5.03, 1.26, 14.78], [-5.03, 0.0, 15.67], [-3.77, 0.0, 16.55], [-3.77, 1.26, 17.44], [-5.03, 1.26, 18.31], [-5.03, 0.09, 19.23], [-3.77, 0.0, 20.18], [-3.21, 1.26, 20.85], [-5.28, 1.26, 6.7], [-3.88, 1.26, 7.46], [-4.88, 3.78, 7.72], [-5.04, 2.52, 8.55], [-3.78, 2.52, 9.45], [-6.29, -3.77, 10.33], [-5.03, 3.77, 11.22], [-5.03, 2.52, 12.11], [-3.77, 2.52, 13.0], [-3.77, 3.77, 13.89], [-5.03, 3.77, 14.78], [-5.03, 2.52, 15.67], [-3.77, 2.52, 16.55], [-3.78, 3.77, 17.44], [-5.03, 3.77, 18.36], [-5.03, 2.43, 19.23], [-3.77, 2.51, 20.17], [-4.33, 3.77, 20.84], [-5.28, 3.78, 6.7], [-3.88, 3.77, 7.46], [-2.37, -3.77, 7.72], [-2.52, -5.03, 8.55], [-6.29, 0.0, 9.45], [-6.29, 1.26, 10.33], [-2.52, -3.78, 11.22], [-2.52, -5.03, 12.11], [-6.29, 0.0, 13.0], [-6.29, 1.26, 13.89], [-2.52, -3.77, 14.78], [-2.52, -5.03, 15.67], [-6.29, 0.0, 16.55], [-1.26, -3.77, 17.44], [-2.51, -3.77, 18.36], [-2.51, -5.12, 19.24], [-6.29, 0.0, 20.18], [-1.82, -3.77, 20.85], [-2.76, -3.77, 6.7], [-1.36, -3.78, 7.46], [-2.37, -1.26, 7.72], [-2.52, -2.52, 8.55], [-1.26, -2.52, 9.45], [-1.26, -1.26, 10.33], [-2.52, -1.26, 11.22], [-2.52, -2.52, 12.11], [-1.26, -2.52, 13.0], [-1.26, -1.26, 13.89], [-2.52, -1.26, 14.78], [-2.52, -2.52, 15.67], [-1.26, -2.52, 16.55], [-1.25, -1.26, 17.45], [-2.52, -1.26, 18.31], [-2.52, -2.43, 19.24], [-1.26, -2.52, 20.17], [-0.69, -1.26, 20.83], [-2.76, -1.26, 6.7], [-1.36, -1.26, 7.46], [-2.37, 1.26, 7.72], [-2.52, 0.0, 8.55], [-1.26, 0.0, 9.45], [-3.77, -6.29, 10.33], [-2.52, 1.26, 11.22], [-2.52, 0.0, 12.11], [-1.26, 0.0, 13.0], [-1.26, 1.26, 13.89], [-2.52, 1.26, 14.78], [-2.52, 0.0, 15.67], [-1.26, 0.0, 16.55], [-1.26, 1.26, 17.45], [-2.52, 1.26, 18.36], [-2.51, -0.09, 19.23], [-1.26, -0.0, 20.18], [-1.82, 1.26, 20.86], [-2.76, 1.26, 6.7], [-1.36, 1.26, 7.46], [-4.88, -3.77, 7.72], [-2.52, 2.52, 8.55], [-3.78, -5.03, 9.45], [-3.77, -3.77, 10.33], [-5.03, -3.78, 11.22], [-2.52, 2.52, 12.11], [-3.77, -5.03, 13.0], [-3.77, -3.77, 13.89], [-5.03, -3.77, 14.78], [-2.52, 2.52, 15.67], [-3.77, -5.03, 16.55], [-3.77, -3.78, 17.45], [-5.03, -3.78, 18.31], [-5.03, -4.95, 19.23], [-3.77, -5.03, 20.18], [-3.21, -3.77, 20.84], [-5.28, -3.77, 6.7], [-3.88, -3.78, 7.46], [-2.37, -6.29, 7.72], [-0.01, 0.0, 8.55], [-6.29, -2.52, 9.45], [-6.29, -1.26, 10.33], [-2.52, -6.29, 11.22], [0.0, 0.0, 12.11], [-6.29, -2.52, 13.0], [-6.29, -1.26, 13.89], [-2.52, -6.29, 14.78], [0.0, 0.0, 15.67], [-6.29, -2.52, 16.55], [-6.28, -1.26, 17.44], [-2.51, -6.29, 18.31], [-2.51, -7.46, 19.23], [-6.29, -2.52, 20.18], [-5.73, -1.26, 20.86], [-2.76, -6.29, 6.7], [-6.39, -1.26, 7.46], [-3.07, 1.57, 43.73], [-3.54, -3.89, 43.35], [-5.72, 0.05, 42.96], [-4.62, 3.02, 42.27], [-4.98, -4.82, 42.02], [-3.41, -6.33, 42.07], [-5.32, -2.63, 41.84], [-2.28, -1.65, 41.24], [-3.3, 0.96, 40.88], [-3.59, -4.25, 40.45], [-5.84, 0.94, 40.16], [-3.6, 3.16, 39.68], [-7.13, -1.71, 39.39], [-4.25, -0.72, 38.87], [-4.47, 1.43, 38.54], [-1.01, -2.04, 38.57], [-2.33, 1.11, 38.24], [-3.82, -3.5, 37.61], [-6.16, 0.66, 37.26], [-3.97, 2.83, 36.96], [-6.15, -1.99, 36.54], [-3.98, 0.17, 36.25], [-1.28, -0.7, 35.89], [-2.77, -5.3, 35.3], [-5.67, -0.56, 34.99], [-4.1, -2.15, 34.97], [-5.93, 1.62, 34.74], [-3.0, 2.62, 34.11], [-6.41, -2.28, 33.73], [-4.27, -0.04, 33.43], [-1.42, 0.29, 33.06], [-1.81, -5.03, 32.78], [-2.7, -2.37, 32.38], [-4.81, 3.65, 31.75], [-2.55, -6.74, 31.5], [-4.11, -5.15, 31.51], [-5.45, -2.03, 31.21], [-4.41, 0.94, 30.6], [-1.72, 0.06, 30.25], [-2.05, -5.32, 29.95], [-1.72, -2.59, 29.53], [-4.58, 4.61, 29.24], [-4.4, -3.81, 28.88], [-3.38, -0.9, 28.29], [-1.24, -1.15, 27.99], [-4.74, 2.29, 27.92], [-1.45, 0.99, 27.71], [-6.1, -0.49, 27.13], [-2.1, -2.84, 26.79], [-4.84, 4.37, 26.44], [-4.62, -2.92, 26.06], [-2.32, -0.64, 25.73], [-3.37, 1.99, 25.19], [-2.88, -4.54, 24.76], [-3.16, -2.38, 24.55], [-4.68, -0.81, 24.52], [-1.04, -2.63, 24.25], [-7.43, -2.15, 23.75], [-4.65, -3.27, 23.25], [-2.64, -1.21, 22.83]], "largest_force_eV_per_A": 0.135}, "notes_on_the_results": {"warnings": ["Alone, the slab of C has states deep in its gap, as a face that isn't fully reconstructed does. Its bare levels, the dipole and the work may therefore be far from a real surface's, and so may the line-up where the crystals hardly bond."]}, "run_times": ["structure search with the learned potential PET-MAD and D3 (204 atoms): 1,065 s on 16 vCPUs (AMD EPYC).", "r²SCAN+rVV10 potentials and edges of a bulk crystal in our DFT code (2 atoms): 7 s on 16 vCPUs (AMD EPYC).", "HSE06 band edges of a bulk crystal in our DFT code (2 atoms): 4 s on 16 vCPUs (AMD EPYC).", "r²SCAN+rVV10 potentials and edges of a bulk crystal in our DFT code (20 atoms): 27 s on 16 vCPUs (AMD EPYC).", "HSE06 band edges of a bulk crystal in our DFT code (20 atoms): 55 s on 60 vCPUs (Intel Xeon).", "r²SCAN+rVV10 relaxation of a slab in our DFT code, 3 runs (60 to 204 atoms): 295 to 4,108 s each on 16 vCPUs (Intel Xeon).", "r²SCAN+rVV10 single point of a slab in our DFT code, 2 runs (60 to 204 atoms): 123 to 578 s each on 16 vCPUs (AMD EPYC, Intel Xeon).", "r²SCAN+rVV10 relaxation of a slab in our DFT code (144 atoms): 374 s on 16 vCPUs (Intel Xeon).", "r²SCAN+rVV10 single point of a slab in our DFT code (144 atoms): 53 s on 16 vCPUs (Intel Xeon)."]}